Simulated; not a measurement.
{"series": "Adsorption of the hydrides of group 15 on bare β-Si₃N₄(0001)", "what_changes": "the element", "about": "These values are gathered from the members' own records, and the series may have further members that aren't given here. A pair of members is compared in the methods that have both. The methods disagree on it if two put it in opposite orders, each by more than any stated margin, and it's otherwise too close to tell if one is within that margin. Signs are counted likewise. A percentage is null where the mean size is within the margin. Agreement between methods doesn't show that they're right.", "quantities": [{"quantity": "adsorption energy, in eV", "methods_and_checks": ["Plane-wave PAW DFT, with one adsorbate in a periodic slab's cell. A learned potential proposed the poses, r²SCAN+rVV10 relaxed the best, and the other functionals took its lowest structure, which they relaxed again on metals and left as it was elsewhere, so another form may be lower in them. Each value is for the lowest structure found in which the adsorbate stays whole, counted from the clean slab and the free adsorbate, and is negative for binding. A member that reacted in every start, or in effect in its lowest structure, is missing. Reactions weren't searched for and no barrier was calculated, so a member with no remark on a lower product may be only metastable too. Members can also differ in their cell, as each one's coverage shows, and unlike surfaces in their slab's thickness and in how fully they're ended."], "members": [{"member": "NH3", "note": "0.7 per nm²; N bonded to the surface's Si at 1.84 Å, hydrogen-bonded; counted from a metastable form of the clean slab; its class is unchecked against measurements", "r²SCAN+rVV10": -2.92, "rev-vdW-DF2": -2.72, "RPBE-D3": -2.55, "HSE06-D3": -2.97, "ωB97M-V": -2.88}, {"member": "PH3", "note": "0.7 per nm²; P bonded to the surface's Si at 2.33 Å; counted from a metastable form of the clean slab; the search also met a lower product of a reaction, at -2.17 eV in r²SCAN+rVV10; its class is unchecked against measurements", "r²SCAN+rVV10": -1.86, "rev-vdW-DF2": -1.71, "RPBE-D3": -1.64, "HSE06-D3": -2.01, "ωB97M-V": -1.79}, {"member": "AsH3", "note": "0.7 per nm²; As bonded to the surface's Si at 2.43 Å; counted from a metastable form of the clean slab; the search also met a lower product of a reaction, at -3.67 eV in r²SCAN+rVV10; its class is unchecked against measurements", "r²SCAN+rVV10": -1.56, "rev-vdW-DF2": -1.39, "RPBE-D3": -1.36, "HSE06-D3": -1.76, "ωB97M-V": -1.55}], "agreement": {"margin": 0.05, "all methods": {"on_each_member's_sign": {"agree": 3, "disagree": 0}, "on_each_pair's_order": {"agree": 3, "disagree": 0}}, "rev-vdW-DF2 against r²SCAN+rVV10": {"on_each_member's_sign": {"agree": 3, "disagree": 0}, "on_each_pair's_order": {"agree": 3, "disagree": 0}, "mean_difference": 0.173, "mean_absolute_difference_as_percent_of_the_mean_size": 8.2, "mean_absolute_difference_in_changes_between_members_as_percent_of_their_mean_size": 3.7}, "RPBE-D3 against r²SCAN+rVV10": {"on_each_member's_sign": {"agree": 3, "disagree": 0}, "on_each_pair's_order": {"agree": 3, "disagree": 0}, "mean_difference": 0.263, "mean_absolute_difference_as_percent_of_the_mean_size": 12.5, "mean_absolute_difference_in_changes_between_members_as_percent_of_their_mean_size": 12.5}, "HSE06-D3 against r²SCAN+rVV10": {"on_each_member's_sign": {"agree": 3, "disagree": 0}, "on_each_pair's_order": {"agree": 3, "disagree": 0}, "mean_difference": -0.133, "mean_absolute_difference_as_percent_of_the_mean_size": 6.3, "mean_absolute_difference_in_changes_between_members_as_percent_of_their_mean_size": 11.0}, "ωB97M-V against r²SCAN+rVV10": {"on_each_member's_sign": {"agree": 3, "disagree": 0}, "on_each_pair's_order": {"agree": 3, "disagree": 0}, "mean_difference": 0.04, "mean_absolute_difference_as_percent_of_the_mean_size": 1.9, "mean_absolute_difference_in_changes_between_members_as_percent_of_their_mean_size": 4.4}}}]}